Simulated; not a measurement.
{"material": "R-3c Fe₂O₃(10-11) on P2/c InTaO₄(010)", "family": "junctions of semiconductors and insulators", "design": {"substrate": "InTaO4", "film": "Fe2O3", "fit": 1}, "method": "One abrupt interface between two stoichiometric slabs in vacuum, at 0 K, with the film strained to the substrate. Indices are on the axes of each space group's standard setting. Each crystal was relaxed beforehand in r²SCAN+rVV10 in VASP. The learned potential PET-MAD ranked its faces and endings, and with D3 chose the arrangement, and but for magnetic metals and some other magnets set the film's thinning and inner displacements and each slab's far face, which DFT holds as they are. r²SCAN+rVV10 in our DFT code (PAW, 480 eV, dipole correction) relaxed up to 6 Å on each side of the interface, and the same atoms of each slab alone, for up to three pairs of endings. The values are those of the pair with the highest work of separation less the cost of its two cuts, which is the potential's less what the bare slabs gain in DFT. Band edges are those of the unstrained bulk crystals in HSE06, plus any spin–orbit shift from r²SCAN in VASP, lined up by the atoms' potentials in each slab's middle, and followed to the interface along any field there.", "check_against_measurements": {"summary": "The valence offsets were compared with published measurements on 103 pairs, whatever face was measured, and the conduction offsets on 40, many of them derived from measured gaps. They were 0.91 and 0.93 eV off (root mean square). Half of the valence offsets were within 0.38 eV, but 19 missed by over 1 eV, and the worst by 3.9 eV. Sorted afterwards, those with a face that is said to be made neutral by a partly filled plane, or with a warning of a field, did no better than predicting no change, and those with a gap of over 6 eV were about 1.2 eV off. The work and the dipole are unchecked. About a fifth of the library was added after this comparison: most of its magnets, ordered alloys and semimetals, every crystal of over 24 atoms, and those with Pr, Nd or a noble gas.", "properties": {"valence offset": {"bar": "missed, with a mean error in a change of 0.92 eV, against a bar of 0.35 and 1.76 for predicting no change", "least_change_taken_as_resolved": "0.95 eV"}, "conduction offset": {"bar": "missed, with a mean error in a change of 0.70 eV, against a bar of 0.35 and 1.42 for predicting no change", "least_change_taken_as_resolved": "0.95 eV"}}}, "known_limit": "Our DFT code often warns that a k-mesh, which is shifted off Γ, lacks the crystal's symmetry. For 107 bulk crystals with that warning, the HSE06 gaps were within 0.1 eV of VASP's. Its effect on the slabs is untested.", "warnings": ["HSE06 can miss a magnet's gap by over 1 eV. It makes those of iron(III)'s and chromium(III)'s oxides too wide, and those of manganese(II)'s compounds too narrow.", "Nothing tests how far the two crystals would react in time, or whether this interface could be grown. Other faces, endings or oxygen contents can give very different values."], "substrate": {"formula": "InTaO4", "space_group": "P2/c", "lattice_lengths_A": [4.837, 5.782, 5.162], "face": "(010)", "cells_in_the_ending": 1, "outer_planes_before_relaxing": "O₂, In at 0.3 Å, Ta at 1.2 Å, O₂ at 1.6 Å", "on_the_relaxed_bare_face": "each element's outermost atom lies at a depth of 0.0 Å for O, 0.5 Å for In and 1.1 Å for Ta", "hse06_gap_eV": 5.36, "r2scan_rvv10_gap_without_spin_orbit_coupling_eV": 4.31, "spin_orbit_coupling_included": true, "bare_ionisation_energy_eV": 8.05, "bare_electron_affinity_eV": 2.7}, "film": {"formula": "Fe2O3", "space_group": "R-3c", "lattice_lengths_A": [4.993, 4.993, 13.698], "face": "(10-11)", "cells_in_the_ending": 1, "outer_planes_before_relaxing": "O, Fe at 0.4 Å, O at 0.8 Å, Fe at 1.2 Å", "on_the_relaxed_bare_face": "each element's outermost atom lies at a depth of 0.0 Å for O and 0.6 Å for Fe", "space_group_note": "The group is that without the spins. The cell was relaxed in a magnetic order of lower symmetry.", "note": "The lattice lengths are the unstrained crystal's, and the bare levels the strained film's.", "hse06_gap_eV": 3.44, "r2scan_rvv10_gap_without_spin_orbit_coupling_eV": 1.54, "spin_orbit_coupling_included": false, "bare_ionisation_energy_eV": 7.51, "bare_electron_affinity_eV": 4.06}, "fit": "2 cells of Fe₂O₃(10-11) on 2 of InTaO₄(010), with [1-210] along [001], in 49.9 Å² and 206 atoms; the film is strained by +3.9% and +0.5% in the plane and −1.4% along its normal", "values": {"valence_offset_eV": 1.06, "conduction_offset_eV": -0.86, "work_of_separation_J_per_m2": 1.44, "shortest_distance_across_A": 2.03, "interface_dipole_eV": 0.51, "alignment": "straddling (type I), with the lower conduction edge in Fe₂O₃ and the higher valence edge in Fe₂O₃"}, "standard_errors": {}, "definitions": {"valence_offset_eV": "The film's valence edge less the substrate's.", "conduction_offset_eV": "The film's conduction edge less the substrate's.", "work_of_separation_J_per_m2": "The energy to part the interface into two relaxed slabs, with the film still strained.", "shortest_distance_across_A": "The shortest distance between an atom of the substrate and one of the film.", "interface_dipole_eV": "How far joining raises the film's levels against the substrate's, from where a common vacuum level puts them."}, "search": ["the learned potential PET-MAD, with D3's dispersion, relaxed 32 placings, and has a work of separation of 1.69 J/m² for this one", "InTaO₄ ends, before relaxing and in one cell of its face, in O₂, In at 0.3 Å, Ta at 1.2 Å, O₂ at 1.6 Å", "Fe₂O₃ ends, before relaxing and in one cell of its face, in O, Fe at 0.4 Å, O at 0.8 Å, Fe at 1.2 Å", "the potential has no spin, and was given Ga in place of Fe"], "other_endings": [], "bonding": "shortest distance across 2.03 Å (Fe–O, the film's atom first); contacts within 1.17 times their covalent radii and 0.7 Å of both atoms' shortest: Fe–O 6.0 per nm² at 2.03–2.16 Å, O–In 6.0 per nm² at 2.09–2.23 Å", "magnetism": ["bulk Fe₂O₃ is antiferromagnetic, with 3.9 µB on Fe, which came lowest from 10 collinear starts in VASP's r²SCAN before it was relaxed, by 102 meV for each magnetic atom; longer and non-collinear orders weren't tried, and the real crystal's may differ", "in our DFT code's spheres, which differ from VASP's, its magnetic atoms nearest the interface have 3.5 to 3.7 µB on Fe, against 3.4 to 3.5 µB on Fe at the bare face; inside the slab they have 3.7 µB on Fe", "Fe₂O₃'s cells are counted as magnetic ones, and its slab's moments needn't cancel", "with spins started as in the bulk, the joined cell has 0.0 µB, and its parts 0.0"], "moments_of_the_structures_atoms_bohr_magnetons": [0.0, 0.0, -0.0, -0.0, 0.0, 0.0, 0.0, 0.0, -0.0, 0.0, 0.0, 0.0, 0.0, 0.0, -0.0, -0.0, 0.0, 0.0, 0.0, 0.0, -0.0, -0.0, 0.0, 0.0, 0.0, 0.0, -0.0, -0.0, -0.0, -0.0, 0.0, -0.0, -0.0, -0.0, -0.0, -0.0, -0.0, -0.0, -0.0, -0.0, -0.0, -0.0, -0.0, -0.0, -0.01, 0.0, -0.06, -0.03, 0.0, 0.0, 0.0, -0.0, 0.0, 0.0, 0.0, 0.0, -0.0, -0.0, 0.0, 0.0, 0.0, 0.0, -0.0, -0.0, 0.0, 0.0, 0.0, 0.0, -0.0, -0.0, 0.0, 0.0, 0.0, 0.0, -0.0, -0.0, -0.0, -0.0, 0.0, -0.0, -0.0, -0.0, -0.0, -0.0, -0.0, -0.0, -0.0, -0.0, -0.0, -0.0, 0.0, -0.0, -0.0, 0.0, -0.05, -0.01, -0.02, 3.43, -0.13, -3.5, 0.0, 0.14, -3.7, 0.0, 3.6, 0.04, 0.04, 3.71, 0.01, -3.7, 0.01, 0.02, -3.66, -0.03, 3.71, 0.01, 0.02, 3.71, -0.03, -3.71, 0.02, 0.02, -3.71, -0.03, 3.71, 0.01, 0.02, 3.71, -0.03, -3.71, 0.02, 0.02, -3.71, -0.02, 3.72, -0.01, 0.02, 3.69, -0.05, -3.69, 0.0, -0.02, -3.58, 0.01, 3.6, 0.04, 0.05, 3.57, 0.07, -3.54, -0.03, -0.02, 3.42, -0.13, -3.5, 0.0, 0.14, -3.7, 0.0, 3.6, 0.04, 0.04, 3.71, 0.01, -3.7, 0.01, 0.02, -3.66, -0.03, 3.71, 0.01, 0.02, 3.71, -0.03, -3.71, 0.02, 0.02, -3.71, -0.03, 3.71, 0.01, 0.02, 3.71, -0.03, -3.71, 0.01, 0.01, -3.7, -0.02, 3.69, 0.03, 0.01, 3.71, 0.02, -3.63, 0.09, -0.03, -3.67, 0.02, 3.55, -0.06, -0.04, 3.61, 0.09, -3.7, 0.03], "structure": {"cell_A": [[0.12, 5.161, 0.0], [-9.675, 0.0, 0.0], [0.0, 0.0, 60.48]], "symbols": "O O In Ta O O O O Ta In O O O O In Ta O O O O Ta In O O O O In Ta O O O O Ta In O O O O In Ta O O O O Ta In O O O O In Ta O O O O Ta In O O O O In Ta O O O O Ta In O O O O In Ta O O O O Ta In O O O O In Ta O O O O Ta In O O O Fe O Fe O O Fe O Fe O O Fe O Fe O O Fe O Fe O O Fe O Fe O O Fe O Fe O O Fe O Fe O O Fe O Fe O O Fe O Fe O O Fe O Fe O O Fe O Fe O O Fe O Fe O O Fe O Fe O O Fe O Fe O O Fe O Fe O O Fe O Fe O O Fe O Fe O O Fe O Fe O O Fe O Fe O O Fe O Fe O O Fe O Fe O O Fe O Fe O", "substrate_atoms": 96, "positions_from_the_learned_potential_A": [[-3.53, 2.28, 7.68], [-1.25, 0.31, 7.68], [-4.75, 3.88, 8.22], [-2.39, 1.29, 8.8], [-3.36, 4.89, 9.32], [-1.3, 2.85, 9.32], [-1.37, 0.31, 10.47], [-3.41, 2.28, 10.47], [-2.33, 3.87, 10.91], [-4.81, 1.29, 11.72], [-1.09, 3.09, 12.09], [-3.57, 4.65, 12.09], [-3.63, 2.07, 13.45], [-1.15, 0.51, 13.45], [-4.75, 3.87, 13.79], [-2.39, 1.29, 14.65], [-3.35, 4.84, 15.06], [-1.31, 2.91, 15.06], [-1.37, 0.33, 16.24], [-3.41, 2.25, 16.24], [-2.33, 3.87, 16.65], [-4.81, 1.29, 17.51], [-1.09, 3.09, 17.85], [-3.57, 4.65, 17.85], [-3.63, 2.07, 19.23], [-1.15, 0.51, 19.23], [-4.75, 3.87, 19.57], [-2.39, 1.29, 20.43], [-3.35, 4.84, 20.84], [-1.31, 2.91, 20.84], [-1.37, 0.33, 22.02], [-3.41, 2.25, 22.02], [-2.33, 3.87, 22.44], [-4.81, 1.29, 23.3], [-1.09, 3.09, 23.64], [-3.57, 4.65, 23.64], [-3.61, 2.08, 25.01], [-1.13, 0.53, 25.0], [-4.74, 3.87, 25.37], [-2.35, 1.32, 26.2], [-3.31, 4.88, 26.59], [-1.3, 2.95, 26.65], [-1.33, 0.34, 27.83], [-3.37, 2.34, 27.77], [-2.29, 3.94, 28.27], [-4.93, 1.44, 28.7], [-1.22, 2.94, 29.5], [-3.63, 4.81, 29.25], [-8.37, 2.28, 7.68], [-6.09, 0.31, 7.68], [0.09, 3.88, 8.22], [-7.23, 1.29, 8.8], [-8.2, 4.89, 9.32], [-6.13, 2.85, 9.32], [-6.21, 0.31, 10.47], [-8.25, 2.28, 10.47], [-7.17, 3.87, 10.91], [0.03, 1.29, 11.72], [-5.93, 3.09, 12.09], [-8.4, 4.65, 12.09], [-8.46, 2.07, 13.45], [-5.99, 0.51, 13.45], [0.09, 3.87, 13.79], [-7.23, 1.29, 14.65], [-8.18, 4.84, 15.06], [-6.15, 2.91, 15.06], [-6.21, 0.33, 16.24], [-8.24, 2.25, 16.24], [-7.17, 3.87, 16.65], [0.03, 1.29, 17.51], [-5.93, 3.09, 17.85], [-8.4, 4.65, 17.85], [-8.46, 2.07, 19.23], [-5.99, 0.51, 19.23], [0.09, 3.87, 19.57], [-7.23, 1.29, 20.43], [-8.18, 4.84, 20.84], [-6.15, 2.91, 20.84], [-6.21, 0.33, 22.02], [-8.24, 2.25, 22.02], [-7.17, 3.87, 22.44], [0.03, 1.29, 23.3], [-5.93, 3.09, 23.64], [-8.4, 4.65, 23.64], [-8.48, 2.07, 25.01], [-6.0, 0.49, 24.96], [0.06, 3.86, 25.33], [-7.24, 1.25, 26.17], [-8.19, 4.77, 26.58], [-6.08, 2.79, 26.64], [-6.22, 0.23, 27.65], [-8.21, 2.17, 27.85], [-7.27, 3.84, 28.18], [0.0, 1.17, 29.3], [-5.86, 3.3, 29.42], [-8.36, 4.62, 29.4], [-3.36, 2.03, 52.8], [-4.01, 0.52, 52.07], [-5.32, 4.46, 51.98], [-7.08, 0.26, 51.66], [-2.37, 4.71, 51.41], [-4.8, 1.41, 50.54], [-5.62, 3.13, 50.5], [-2.23, 2.01, 49.92], [-3.63, 0.59, 49.31], [-4.3, 3.93, 49.16], [-6.7, 2.36, 48.69], [-2.57, 3.18, 48.37], [-4.02, 1.64, 47.82], [-5.36, 3.16, 47.47], [-6.12, 4.95, 47.13], [-3.55, 3.96, 46.64], [-4.43, 0.59, 46.31], [-5.7, 2.16, 45.86], [-2.3, 3.13, 45.42], [-3.07, 1.33, 45.1], [-5.35, 4.99, 44.61], [-6.11, 3.2, 44.29], [-2.72, 4.16, 43.85], [-4.1, 0.58, 43.4], [-4.87, 2.37, 43.07], [-2.3, 1.37, 42.58], [-3.06, 3.17, 42.24], [-4.32, 4.74, 41.8], [-5.83, 3.13, 41.36], [-6.59, 1.33, 41.04], [-4.09, 2.41, 40.54], [-4.86, 0.62, 40.22], [-6.24, 4.16, 39.78], [-2.73, 3.16, 39.34], [-3.49, 4.95, 39.0], [-5.82, 1.37, 38.51], [-6.58, 3.17, 38.18], [-3.07, 2.16, 37.73], [-4.57, 0.55, 37.29], [-5.22, 3.91, 36.97], [-2.72, 4.99, 36.48], [-3.36, 3.22, 36.19], [-5.01, 1.58, 35.63], [-6.14, 3.18, 35.45], [-2.23, 2.38, 34.95], [-4.53, 3.97, 34.45], [-5.0, 0.63, 33.97], [-6.66, 1.21, 33.12], [-3.11, 3.21, 33.25], [-3.85, 1.52, 32.85], [-6.34, 3.79, 32.03], [-2.28, 0.61, 32.18], [-3.51, 4.29, 31.8], [-5.01, 4.41, 30.78], [-5.79, 0.96, 30.51], [-8.14, 4.61, 52.8], [-8.79, 3.1, 52.07], [-0.54, 1.88, 51.98], [-2.18, 2.84, 51.66], [-7.27, 2.13, 51.41], [-9.57, 3.99, 50.54], [-0.84, 0.55, 50.5], [-7.01, 4.59, 49.92], [-8.41, 3.17, 49.31], [-9.2, 1.35, 49.16], [-1.8, 4.94, 48.69], [-7.47, 0.6, 48.37], [-8.8, 4.22, 47.82], [-0.58, 0.58, 47.47], [-1.34, 2.37, 47.13], [-8.45, 1.37, 46.64], [-9.21, 3.17, 46.31], [-0.8, 4.74, 45.86], [-7.2, 0.55, 45.42], [-7.85, 3.91, 45.1], [-0.57, 2.41, 44.61], [-1.33, 0.62, 44.29], [-7.62, 1.58, 43.85], [-8.88, 3.16, 43.4], [0.03, 4.95, 43.07], [-7.07, 3.96, 42.58], [-7.95, 0.59, 42.24], [-9.22, 2.16, 41.8], [-1.05, 0.55, 41.36], [-1.69, 3.91, 41.04], [-8.87, 4.99, 40.54], [0.04, 3.2, 40.22], [-1.46, 1.58, 39.78], [-7.63, 0.58, 39.34], [-8.39, 2.37, 39.0], [-0.92, 3.96, 38.51], [-1.8, 0.59, 38.18], [-7.85, 4.74, 37.73], [-9.35, 3.13, 37.29], [-0.44, 1.33, 36.97], [-7.61, 2.41, 36.48], [-8.42, 0.57, 36.07], [-0.08, 4.13, 35.73], [-1.4, 0.58, 35.27], [-7.09, 4.68, 34.95], [-9.4, 1.32, 34.53], [-0.42, 3.05, 34.15], [-1.84, 4.75, 33.75], [-7.52, 4.81, 33.14], [-9.03, 3.92, 32.85], [-1.44, 2.44, 32.43], [-6.89, 2.12, 31.46], [-8.62, 2.18, 30.83], [-0.32, 3.47, 31.22], [-1.1, 0.05, 30.86]], "relaxed_positions_A": [[-3.53, 2.28, 7.68], [-1.25, 0.31, 7.68], [-4.75, 3.88, 8.22], [-2.39, 1.29, 8.8], [-3.36, 4.89, 9.32], [-1.3, 2.85, 9.32], [-1.37, 0.31, 10.47], [-3.41, 2.28, 10.47], [-2.33, 3.87, 10.91], [-4.81, 1.29, 11.72], [-1.09, 3.09, 12.09], [-3.57, 4.65, 12.09], [-3.63, 2.07, 13.45], [-1.15, 0.51, 13.45], [-4.75, 3.87, 13.79], [-2.39, 1.29, 14.65], [-3.35, 4.84, 15.06], [-1.31, 2.91, 15.06], [-1.37, 0.33, 16.24], [-3.41, 2.25, 16.24], [-2.33, 3.87, 16.65], [-4.81, 1.29, 17.51], [-1.09, 3.09, 17.85], [-3.57, 4.65, 17.85], [-3.63, 2.07, 19.23], [-1.15, 0.51, 19.23], [-4.75, 3.87, 19.57], [-2.39, 1.29, 20.43], [-3.35, 4.84, 20.84], [-1.31, 2.91, 20.84], [-1.37, 0.33, 22.02], [-3.41, 2.25, 22.02], [-2.33, 3.87, 22.44], [-4.81, 1.29, 23.3], [-1.09, 3.09, 23.64], [-3.57, 4.65, 23.64], [-3.61, 2.08, 25.01], [-1.14, 0.54, 25.01], [-4.74, 3.87, 25.38], [-2.36, 1.33, 26.22], [-3.32, 4.89, 26.6], [-1.31, 2.96, 26.65], [-1.34, 0.35, 27.83], [-3.41, 2.36, 27.78], [-2.32, 3.96, 28.27], [-4.94, 1.49, 28.79], [-1.23, 2.95, 29.48], [-3.63, 4.86, 29.27], [-8.37, 2.28, 7.68], [-6.09, 0.31, 7.68], [0.09, 3.88, 8.22], [-7.23, 1.29, 8.8], [-8.2, 4.89, 9.32], [-6.13, 2.85, 9.32], [-6.21, 0.31, 10.47], [-8.25, 2.28, 10.47], [-7.17, 3.87, 10.91], [0.03, 1.29, 11.72], [-5.93, 3.09, 12.09], [-8.4, 4.65, 12.09], [-8.46, 2.07, 13.45], [-5.99, 0.51, 13.45], [0.09, 3.87, 13.79], [-7.23, 1.29, 14.65], [-8.18, 4.84, 15.06], [-6.15, 2.91, 15.06], [-6.21, 0.33, 16.24], [-8.24, 2.25, 16.24], [-7.17, 3.87, 16.65], [0.03, 1.29, 17.51], [-5.93, 3.09, 17.85], [-8.4, 4.65, 17.85], [-8.46, 2.07, 19.23], [-5.99, 0.51, 19.23], [0.09, 3.87, 19.57], [-7.23, 1.29, 20.43], [-8.18, 4.84, 20.84], [-6.15, 2.91, 20.84], [-6.21, 0.33, 22.02], [-8.24, 2.25, 22.02], [-7.17, 3.87, 22.44], [0.03, 1.29, 23.3], [-5.93, 3.09, 23.64], [-8.4, 4.65, 23.64], [-8.48, 2.08, 25.02], [-6.0, 0.5, 25.0], [0.05, 3.87, 25.33], [-7.24, 1.28, 26.19], [-8.2, 4.8, 26.59], [-6.11, 2.83, 26.67], [-6.26, 0.3, 27.74], [-8.25, 2.2, 27.87], [-7.3, 3.87, 28.2], [0.02, 1.2, 29.29], [-5.93, 3.34, 29.46], [-8.41, 4.6, 29.45], [-3.29, 1.88, 52.74], [-3.94, 0.37, 52.02], [-5.24, 4.31, 51.93], [-7.01, 0.1, 51.61], [-2.3, 4.56, 51.36], [-4.72, 1.26, 50.48], [-5.54, 2.98, 50.44], [-2.16, 1.86, 49.86], [-3.56, 0.44, 49.26], [-4.23, 3.78, 49.11], [-6.62, 2.21, 48.64], [-2.5, 3.03, 48.31], [-3.95, 1.48, 47.77], [-5.29, 3.0, 47.41], [-6.05, 4.8, 47.08], [-3.48, 3.8, 46.59], [-4.36, 0.44, 46.25], [-5.63, 2.01, 45.81], [-2.23, 2.98, 45.37], [-3.0, 1.18, 45.05], [-5.27, 4.84, 44.55], [-6.04, 3.05, 44.24], [-2.65, 4.01, 43.79], [-4.03, 0.42, 43.35], [-4.79, 2.22, 43.01], [-2.22, 1.22, 42.52], [-2.98, 3.02, 42.19], [-4.25, 4.59, 41.74], [-5.75, 2.98, 41.3], [-6.52, 1.18, 40.98], [-4.02, 2.26, 40.49], [-4.78, 0.47, 40.17], [-6.17, 4.01, 39.73], [-2.66, 3.0, 39.28], [-3.42, 4.8, 38.95], [-5.75, 1.22, 38.46], [-6.51, 3.02, 38.12], [-3.0, 2.01, 37.68], [-4.5, 0.39, 37.24], [-5.14, 3.76, 36.92], [-2.64, 4.84, 36.42], [-3.4, 3.04, 36.12], [-4.88, 1.42, 35.65], [-6.19, 2.95, 35.17], [-2.1, 2.26, 34.95], [-4.46, 3.81, 34.42], [-5.11, 0.48, 34.0], [-6.62, 1.65, 33.42], [-3.11, 3.1, 33.22], [-3.87, 1.37, 32.95], [-6.41, 4.17, 32.12], [-2.28, 0.54, 32.16], [-3.51, 4.19, 31.78], [-5.05, 4.51, 30.85], [-5.66, 1.15, 30.73], [-8.06, 4.46, 52.74], [-8.72, 2.95, 52.02], [-0.47, 1.73, 51.93], [-2.11, 2.68, 51.61], [-7.19, 1.98, 51.36], [-9.5, 3.84, 50.48], [-0.77, 0.4, 50.44], [-6.93, 4.44, 49.86], [-8.34, 3.02, 49.26], [-9.12, 1.2, 49.11], [-1.73, 4.79, 48.64], [-7.4, 0.45, 48.31], [-8.73, 4.06, 47.77], [-0.51, 0.42, 47.41], [-1.27, 2.22, 47.08], [-8.38, 1.22, 46.59], [-9.14, 3.02, 46.25], [-0.73, 4.59, 45.81], [-7.13, 0.39, 45.37], [-7.77, 3.76, 45.05], [-0.5, 2.26, 44.55], [-1.26, 0.47, 44.24], [-7.54, 1.43, 43.79], [-8.81, 3.0, 43.35], [0.1, 4.8, 43.01], [-7.0, 3.8, 42.52], [-7.88, 0.44, 42.19], [-9.15, 2.01, 41.74], [-0.98, 0.39, 41.3], [-1.62, 3.76, 40.98], [-8.8, 4.84, 40.49], [0.11, 3.05, 40.17], [-1.39, 1.43, 39.73], [-7.55, 0.42, 39.28], [-8.32, 2.22, 38.95], [-0.85, 3.8, 38.46], [-1.73, 0.44, 38.12], [-7.77, 4.59, 37.68], [-9.28, 2.98, 37.24], [-0.37, 1.18, 36.92], [-7.54, 2.26, 36.42], [-8.32, 0.45, 36.11], [0.03, 4.0, 35.67], [-1.4, 0.43, 35.25], [-6.98, 4.65, 34.89], [-9.24, 1.19, 34.36], [-0.37, 2.93, 34.08], [-1.77, 4.67, 33.71], [-7.82, 5.26, 33.27], [-8.98, 3.92, 32.86], [-1.42, 2.37, 32.37], [-6.83, 2.38, 31.6], [-8.54, 2.14, 30.91], [-0.26, 3.49, 31.21], [-1.08, 0.06, 30.86]], "largest_force_eV_per_A": 0.07}, "run_times": ["structure search with the learned potential PET-MAD and D3 (206 atoms): 558 s on 16 vCPUs (AMD EPYC).", "r²SCAN+rVV10 potentials and edges of a bulk crystal in our DFT code, 2 runs (10 to 12 atoms): 5 to 8 s each on 16 vCPUs (AMD EPYC).", "HSE06 band edges of a bulk crystal in our DFT code, 2 runs (10 to 12 atoms): 8 to 16 s each on 16 vCPUs (AMD EPYC).", "r²SCAN+rVV10 relaxation of a slab in our DFT code (206 atoms): 1,918 s on 60 vCPUs (AMD EPYC).", "r²SCAN+rVV10 single point of a slab in our DFT code (206 atoms): 172 s on 60 vCPUs (AMD EPYC).", "r²SCAN+rVV10 relaxation of a slab in our DFT code, 2 runs (96 to 110 atoms): 75 to 275 s each on 16 vCPUs (AMD EPYC).", "r²SCAN+rVV10 single point of a slab in our DFT code, 2 runs (96 to 110 atoms): 102 to 141 s each on 16 vCPUs (AMD EPYC, Intel Xeon)."]}